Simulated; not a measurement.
{"property": "how strain changes a point defect's energies", "host": "polar Hf0.5Zr0.5O2 with its cations ordered", "formula": "HfZrO4", "defect": "an interstitial H paired with an interstitial H", "symbol": "H_i–H_i", "method": "Plane-wave PAW DFT, in a supercell of 144 sites with one k-point away from Γ, Gaussian smearing of 0.01 eV and no symmetry, at 0 K and without vibrations, dispersion or spin–orbit coupling. Each charge starts from its own lowest site, structure and spin, which a search of many sites, rebonded shapes and random moves had found in r²SCAN and HSE06, without strain and with an older build. HSE06 relaxed the atoms to 0.005 eV/Å without strain, and to 0.01 at each strain of the series. DD-r²SCAN and r²SCAN each moved the atoms again, without strain. Each method has its own lattice and elastic constants, and its cutoff's middle is 510 eV in HSE06, 570 eV in DD-r²SCAN and 570 eV in r²SCAN. DD-r²SCAN is a dielectric-dependent global hybrid on r²SCAN, whose 20.5% of exact exchange is the inverse of r²SCAN's optical permittivity. Each relaxed cell was searched for lower electronic states. A strained one starts from the unstrained structure and magnetic order, so another form may come lower under strain. Dipoles come from the stress less the perfect supercell's, averaged over the defect's own symmetry. Charged formation energies have Kumagai and Oba's correction, with r²SCAN's static permittivity and its slope in the strain. Their dipoles take the band edge's own slope, in place of the program's estimated offset.", "known_error": "Against measurements, and as a share of their mean size, HSE06 missed the volumes of 12 dopants in Si, Ge, GaAs and diamond by 20% on average, the pressure shifts of 16 levels in Si, Ge, GaAs and InP by 19%, and the traceless dipoles of 6 defects in Si and diamond by 26%, with every clear sign right. Most of those levels' shifts are largely the band's own. No other host was checked, and so no oxide or nitride.", "definitions": "Strain and stress are positive in tension. The conventional cell's a lies along x and its b in the plane of x and y, and tensors are listed as xx, yy, zz, yz, xz and xy. The elastic dipole is minus the formation energy's slope in the strain, with the atoms' chemical potentials fixed. The relaxation volume is that energy's slope in the pressure, where 1 Å³ is 6.24 meV/GPa. It's the crystal's change of volume at a fixed number of sites. An atom's listed neighbours are only its nearest, and may leave out bonds that are over about a tenth longer. A charged defect's values depend on where its electrons go, and have the Fermi level tied to the valence band's top unless they name the conduction band. Where a strain splits either edge, dipoles and slopes take its mean, while the series takes the highest valence state and the lowest conduction one. Under biaxial strain the crystal is a film on the named plane with a free face, and under uniaxial stress a bar along the named direction with free sides, both by linear elasticity. The values hold only for the printed form and its copies under the host's symmetry. Any form on an unlike site or along an unlike bond wasn't strained, though it can lie close in energy and have slopes of the other sign.", "notes": ["At the charge +2: In the search this pair lay above its separated parts at every Fermi level, so it isn't bound, and would last only while they can't move."], "host_crystal": {"space_group": "Pc", "a_b_c_Å": {"HSE06": [5.256, 5.046, 5.072], "DD-r²SCAN": [5.242, 5.034, 5.059], "r²SCAN": [5.265, 5.051, 5.078]}, "β_in_HSE06_degrees": 90.2, "volume_per_atom_Å3": {"HSE06": 11.21, "DD-r²SCAN": 11.13, "r²SCAN": 11.25}, "bulk_modulus_GPa": {"HSE06": 215, "DD-r²SCAN": 227, "r²SCAN": 214}, "elastic_constants_in_HSE06_GPa": {"C11": 370, "C12": 141, "C13": 105, "C22": 415, "C23": 132, "C25": 3, "C33": 406, "C35": 3, "C44": 95, "C46": -2, "C55": 88, "C66": 130}, "band_gap_eV": {"HSE06": 5.63, "DD-r²SCAN": 6.36, "r²SCAN": 4.47}, "gap_under_pressure_meV_per_GPa": {"HSE06": 10.9, "DD-r²SCAN": 13.5, "r²SCAN": 13.0}, "dipole_to_add_per_unit_charge_for_the_conduction_band_in_HSE06_eV": [-0.3, 3.6, 4.3, 0.0, 0.6, 0.0]}, "states": [{"charge": 2, "net_spin_μB": 0, "structure_in_HSE06": {"point_group_within_0.1_Å": "1", "in_words": "One H lies between the sites, with 1 O at 0.97 Å. A second has the same distances.", "nearest_atoms_Å": ["H -1.41 -0.03 -1.28", "H 1.40 0.01 1.28", "O -0.69 0.53 -1.61", "O 0.68 0.56 0.93"]}, "Bader_charges_and_volumes_in_HSE06": "H +0.59 e and 1.6 Å³; H +0.58 e and 1.6 Å³; the perfect host's Hf +2.78 e and 9.7 Å³; the perfect host's O -1.38 e and 11.9 Å³; the perfect host's Zr +2.74 e and 9.8 Å³", "elastic_dipole_eV": {"HSE06": [9.2, 2.3, 6.0, 4.2, 0.1, 0.0], "DD-r²SCAN": [9.0, 1.8, 5.3, 4.3, 0.3, 0.0], "r²SCAN": [8.8, 2.1, 5.4, 4.2, 0.3, 0.0]}, "relaxation_volume_Å3": {"HSE06": 4.6, "DD-r²SCAN": 3.9, "r²SCAN": 4.2}, "relaxation_volume_with_the_Fermi_level_at_the_conduction_band_Å3": {"HSE06": 8.0, "DD-r²SCAN": 8.3, "r²SCAN": 8.4}, "slopes_of_the_formation_energy": {"meV_per_%_of_biaxial_strain": {"(0 0 1)": {"HSE06": -79, "DD-r²SCAN": -76, "r²SCAN": -77}}, "meV_per_%_of_strain_under_uniaxial_stress": {"[1 0 0]": {"HSE06": -75, "DD-r²SCAN": -75, "r²SCAN": -72}}}}, {"charge": 0, "net_spin_μB": 0, "structure_in_HSE06": {"point_group_within_0.1_Å": "1", "in_words": "One H lies between the sites, with 1 H at 0.74 Å, 1 O at 1.73 Å, 1 Zr at 2.08 Å and 1 Hf at 2.42 Å. One H lies between the sites, with 1 H at 0.74 Å, 1 O at 1.66 Å, 1 Zr at 2.30 Å and 1 Hf at 2.38 Å. The host's other largest moves are O by 0.35 Å.", "nearest_atoms_Å": ["H 0.28 -0.19 0.13", "H -0.29 0.20 -0.15", "O -0.99 1.06 -1.38", "O 1.41 -1.25 0.88", "Zr -0.29 -0.16 2.12", "Hf -2.62 -0.17 -0.43", "Hf 0.07 -2.54 -0.40"]}, "Bader_charges_and_volumes_in_HSE06": "H -0.09 e and 3.1 Å³; H +0.04 e and 2.9 Å³", "elastic_dipole_eV": {"HSE06": [6.4, 8.7, 5.9, 0.2, -0.2, -0.3], "DD-r²SCAN": [6.6, 9.2, 6.5, 0.3, -0.2, -0.3], "r²SCAN": [6.5, 9.1, 6.2, 0.3, -0.2, -0.3]}, "relaxation_volume_Å3": {"HSE06": 5.1, "DD-r²SCAN": 5.2, "r²SCAN": 5.4}, "slopes_of_the_formation_energy": {"meV_per_%_of_biaxial_strain": {"(0 0 1)": {"HSE06": -117, "DD-r²SCAN": -119, "r²SCAN": -118}}, "meV_per_%_of_strain_under_uniaxial_stress": {"[1 0 0]": {"HSE06": -29, "DD-r²SCAN": -27, "r²SCAN": -27}}}}, {"charge": -2, "net_spin_μB": 0, "structure_in_HSE06": {"point_group_within_0.1_Å": "1", "in_words": "One H lies between the sites, with 1 Zr at 1.90 Å, 4 O at 2.09 to 2.27 Å, 1 Zr at 2.11 Å, 1 H at 2.13 Å and 1 Hf at 2.13 Å. One H lies between the sites, with 1 Zr at 1.95 Å, 1 Hf at 2.02 Å, 1 H at 2.13 Å, 3 O at 2.16 to 2.28 Å and 1 Zr at 2.17 Å. One O has 2 Hf at 2.06 to 2.07 Å, 1 H at 2.16 Å, 1 Zr at 2.22 Å and 1 H at 2.39 Å, and lies 0.67 Å from a site of O, which in the perfect crystal has 3 neighbours at a mean 2.11 Å. In all, the count of empty sites is 0, and that of guests and atoms off their own sites 4. The host's other largest moves are Zr by 0.34 Å.", "nearest_atoms_Å": ["O 0.73 0.45 1.77", "H 0.60 -0.88 0.07", "O -0.38 -0.21 -1.87", "H -0.92 0.62 0.04", "Zr 0.96 0.94 -0.38", "Hf -1.19 1.18 1.96", "Zr -1.36 -1.43 -0.49", "Hf 1.39 -1.51 1.94", "O -0.20 -2.69 0.74", "O -1.99 -0.65 1.45", "O 2.16 -0.38 -1.47", "O -0.10 2.64 0.72"]}, "Bader_charges_and_volumes_in_HSE06": "H -0.52 e and 5.2 Å³; H -0.54 e and 5.4 Å³; O -1.35 e and 10.9 Å³", "elastic_dipole_eV": {"HSE06": [-2.0, 12.3, 14.7, -3.6, -3.9, 1.4], "DD-r²SCAN": [-1.9, 13.0, 15.5, -3.5, -4.1, 1.2], "r²SCAN": [-1.7, 12.3, 15.1, -3.3, -4.0, 1.2]}, "relaxation_volume_Å3": {"HSE06": 5.8, "DD-r²SCAN": 6.1, "r²SCAN": 6.2}, "relaxation_volume_with_the_Fermi_level_at_the_conduction_band_Å3": {"HSE06": 2.3, "DD-r²SCAN": 1.8, "r²SCAN": 2.0}, "slopes_of_the_formation_energy": {"meV_per_%_of_biaxial_strain": {"(0 0 1)": {"HSE06": -17, "DD-r²SCAN": -17, "r²SCAN": -15}}, "meV_per_%_of_strain_under_uniaxial_stress": {"[1 0 0]": {"HSE06": 80, "DD-r²SCAN": 86, "r²SCAN": 81}}}}], "levels": [{"transition": "(+2/0)", "above_the_valence_band_eV": {"HSE06": 3.82, "DD-r²SCAN": 4.16, "r²SCAN": 2.96}, "growth_of_its_distance_from_the_valence_band_meV_per_GPa": {"HSE06": 2, "DD-r²SCAN": 4, "r²SCAN": 4}, "growth_of_its_distance_from_the_conduction_band_meV_per_GPa": {"HSE06": 9, "DD-r²SCAN": 10, "r²SCAN": 9}}, {"transition": "(0/-2)", "above_the_valence_band_eV": {"HSE06": 3.99, "DD-r²SCAN": 4.36, "r²SCAN": 3.18}, "growth_of_its_distance_from_the_valence_band_meV_per_GPa": {"HSE06": 2, "DD-r²SCAN": 3, "r²SCAN": 3}, "growth_of_its_distance_from_the_conduction_band_meV_per_GPa": {"HSE06": 9, "DD-r²SCAN": 11, "r²SCAN": 10}}], "agreement_of_the_methods": "Each of the defect's volumes and slopes has 3 methods. Of the 13 that aren't close to zero, they agree on every sign, and their range is a median 6% of the largest size. They agree on the order of the charges' volumes.", "series_in_HSE06": {"hydrostatic_pressure": {"volume_change_%": [-1.5, 0.0, 1.5], "pressure_GPa": [3.38, 0.0, -3.06], "band_gap_eV": [5.668, 5.627, 5.598], "charge_+2": {"change_in_formation_energy_meV": [86, 0, -100], "the_same_at_the_conduction_band_meV": [168, 0, -157], "mean_distance_from_H_to_its_1_nearest_O_Å": [0.968, 0.968, 0.968]}, "charge_0": {"change_in_formation_energy_meV": [107, 0, -100], "mean_distance_from_H_to_its_1_nearest_H_Å": [0.742, 0.743, 0.744]}, "charge_-2": {"change_in_formation_energy_meV": [116, 0, -108], "mean_distance_from_H_to_its_2_nearest_Zr_Å": [2.026, 2.032, 2.038]}, "(+2/0)_above_the_valence_band_eV": [3.827], "(0/-2)_above_the_valence_band_eV": [3.992, 3.983]}, "biaxial_strain_on_(0 0 1)": {"strain_%": [-2.0, -1.0, 0.0, 1.0, 2.0], "stress_GPa": [-10.21, -4.89, 0.0, 4.36, 8.01], "volume_change_per_unit_strain": 1.42, "band_gap_eV": [5.648, 5.638, 5.627, 5.625, 5.643], "rise_of_the_valence_top_beyond_its_mean_slope_meV": [0, -1, 0, -4, -19], "charge_+2": {"change_in_formation_energy_meV": [165, 78, 0, -82, -180], "the_same_at_the_conduction_band_meV": [208, 101, 0, -85, -147], "mean_distance_from_H_to_its_1_nearest_O_Å": [0.968, 0.968, 0.968, 0.968, 0.968]}, "charge_0": {"change_in_formation_energy_meV": [233, 117, 0, -116, -231], "mean_distance_from_H_to_its_1_nearest_H_Å": [0.741, 0.741, 0.743, 0.745, 0.747]}, "charge_-2": {"change_in_formation_energy_meV": [-21, 4, 0, -21, -60], "mean_distance_from_H_to_its_2_nearest_Zr_Å": [1.996, 2.013, 2.032, 2.055, 2.083]}}, "uniaxial_stress_along_[1 0 0]": {"strain_%": [-1.0, 0.0, 1.0], "stress_GPa": [-3.24, 0.0, 2.98], "volume_change_per_unit_strain": 0.55, "band_gap_eV": [5.607, 5.627, 5.648], "charge_+2": {"change_in_formation_energy_meV": [79, 0, -73], "the_same_at_the_conduction_band_meV": [39, 0, -30], "mean_distance_from_H_to_its_1_nearest_O_Å": [0.968, 0.968, 0.968]}, "charge_0": {"change_in_formation_energy_meV": [28, 0, -30], "mean_distance_from_H_to_its_1_nearest_H_Å": [0.743, 0.743, 0.744]}, "charge_-2": {"change_in_formation_energy_meV": [-88, 0, 76], "mean_distance_from_H_to_its_2_nearest_Zr_Å": [2.027, 2.032, 2.038]}}}, "run_times": ["HSE06 relaxation and search for lower states of the perfect supercell, in the DFT code (144 atoms): 38 s on one H100.", "HSE06 relaxation and search for lower states, in the DFT code (146 atoms): 39 s on one H100.", "HSE06 relaxations and searches for lower states under strain of the perfect supercell, in the DFT code, 2 runs (144 atoms): 71 to 140 s each on one H200.", "HSE06 relaxations and searches for lower states under strain of the perfect supercell, in the DFT code (144 atoms): 72 s on one H100.", "HSE06 relaxations and searches for lower states under strain, in the DFT code, 3 runs (146 atoms): 269 to 294 s each on one H200.", "HSE06 relaxation and search for lower states, in the DFT code, 2 runs (146 atoms): 40 to 41 s each on one H200.", "DD-r²SCAN relaxation and search for lower states of the perfect supercell, in the DFT code (144 atoms): 51 s on one H100.", "DD-r²SCAN relaxation and search for lower states, in the DFT code (146 atoms): 58 s on one H200.", "DD-r²SCAN relaxation and search for lower states, in the DFT code, 2 runs (146 atoms): 50 to 56 s each on one H100.", "r²SCAN relaxation and search for lower states of the perfect supercell, in the DFT code (144 atoms): 185 s on 8 vCPUs (AMD EPYC).", "r²SCAN relaxation and search for lower states, in the DFT code, 3 runs (146 atoms): 190 to 240 s each on 8 vCPUs (AMD EPYC)."]}